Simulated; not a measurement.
{"title": "Diffusion of Br through Ta₄N₅, as an interstitial", "series": ["Br in conducting nitrides, between the sites", "Light impurities in Ta₄N₅, between the sites"], "method": "Plane-wave PAW DFT in VASP 6.6.1, in a neutral periodic cell of the ideal crystal, of fixed size, with no spin–orbit coupling. The supercells have no spin, though PBEsol tested the guest's main structures for a moment. The learned potentials PET-MAD-S 1.6 and PET-OMat-S 1.0 proposed structures and shaped the optimiser's steps, and give none of the values. r²SCAN relaxed them with quicker settings: a coarse 2×2×2 k-mesh, a smearing of 0.2 eV, a cutoff of 400 eV, and softer PAW datasets, some with fewer semicore shells. Those also gave the guest's force constants, by central differences with the host held still. Its final energies are single points at 500 eV, with the recommended or harder datasets, on a 5×5×5 mesh in the coarse mesh's density (Harris's energy), extrapolated from a smearing of 0.1 eV to none. For those each structure was given any symmetry that it had within 0.1 Å, and stretched to those datasets' lattice, which was relaxed at 800 eV. r²SCAN+rVV10, PBEsol and RPBE gave single points at those structures on the coarse mesh, stretched to each one's own lattice (for r²SCAN+rVV10 only to first order, by the pressure), and take r²SCAN's correction for the mesh and its force constants. Each relaxed its own gases and elements.", "search": "Between them the potentials found 118 forms and tried 434 paths. r²SCAN's runs on those that could matter numbered 84 for single points, 2 for relaxations and 4 for searches for saddles. Each new saddle that converged was followed down to its ends. Twenty random cases were searched again, harder and from another seed but with the same potentials. They gave no path that was over 0.02 eV (1%) lower. The guest may push out a host atom that stays near, but the crystal has no other defect. In a real film, grain boundaries are often much faster than the lattice.", "definitions": "A migration barrier is the highest saddle of the lowest path found on which the guest can travel without end in those directions, over its lowest form. Directions are on the conventional cell's three axes. The diffusivity is a lone interstitial's, from harmonic transition-state theory for each hop found, summed over the crystal's network of them. It counts only the guest's own vibrations, and leaves out the host's, tunnelling, recrossing, expansion, melting and changes of phase. The theory fails where a barrier is under a few kT, and an error of 0.1 eV is 0.75 decades at 400 °C. The activation energy and D₀ are those of the tangent to ln D against 1/kT. The permeability is the interstitials' steady flux times a film's thickness, with 1 bar of each named gas on one side and no guest on the other. It assumes a dilute solution, surfaces in equilibrium with the gases, and that no compound of the guest forms, so under a reactive gas it's only a coefficient, to be scaled down to the guest's real activity. A relaxation volume is the defect's swelling of the crystal at a fixed shape: the rise in the cell's pressure times its volume, over the bulk modulus for an even scaling of the perfect crystal. A free crystal's can differ much where the crystal is anisotropic or its atoms shift under pressure, and a small one even in sign. The strain energy is roughly what the even swelling would release, and hasn't been taken off.", "known_errors": "We found no sound measurement for this sort of guest and host, so these values are unchecked. In tests, a still finer mesh moved barriers by up to 0.04 eV (3%) in eight cases, harder datasets at 600 eV by up to 0.01 eV (1%) in six, and a self-consistent density by as much in five. The fine mesh's own correction can be 0.2 eV (about 10%), so the path that the coarse one chose may not be quite the lowest. The cell's size wasn't tested. Relaxation volumes come from the coarse mesh, and were up to 12% off for five interstitials, and probably about 20% for copper's vacancy, though one doubtful test gave 50%. A hop that seemed to lie well under the highest had only one single point, which can miss its top.", "doubts": ["Some of these results are doubtful; see the notes after them."], "host": {"name": "Ta₄N₅", "structure": "rock salt with ordered vacancies on a fifth of the metal sites", "space_group": "I4/m (87)", "r²SCAN lattice constants, Å": [6.871, 6.871, 4.273], "r²SCAN bulk modulus, under a uniform stretch with no relaxation, GPa": 336, "supercell": "135 sites, about 13 Å or more from their images", "formation energy, eV per atom": {"r²SCAN": -1.24, "r²SCAN+rVV10": -1.31, "PBEsol": -1.26, "RPBE": -0.89}, "r²SCAN mean Bader charges, e": {"Ta": 2.13, "N": -1.7}}, "traps": "In r²SCAN, the N vacancy binds this guest by 4.31 eV. In r²SCAN, the Ta vacancy binds this guest by 1.05 eV. That vacancy isn't a plain one: with the guest a host atom leaves its site. With vacancies in equilibrium, r²SCAN has at most about 10^-12 of the guests as interstitials at 400 °C. So a measured diffusivity would be that much lower, unless the guest moves faster with vacancies, which wasn't calculated. Such traps lower the effective diffusivity, but not the steady permeation by interstitials.", "values": {"migration barrier along [0 0 1], eV": {"static": {"r²SCAN": 3.02, "r²SCAN+rVV10": 3.22, "PBEsol": 3.17, "RPBE": 2.61}, "with zero-point energies": {"r²SCAN": 3.0, "r²SCAN+rVV10": 3.2, "PBEsol": 3.16, "RPBE": 2.59}}, "migration barrier in all three dimensions, eV": {"static": {"r²SCAN": 4.77, "r²SCAN+rVV10": 5.0, "PBEsol": 5.17, "RPBE": 4.32}, "with zero-point energies": {"r²SCAN": 4.76, "r²SCAN+rVV10": 4.98, "PBEsol": 5.16, "RPBE": 4.3}}, "agreement": "r²SCAN, r²SCAN+rVV10, PBEsol and RPBE put the lowest static barrier from 2.61 to 3.22 eV, a spread of 20% of r²SCAN's value.", "diffusivity in the fastest direction": {"direction, in r²SCAN at 400 °C": "along [0 0 1]", "log₁₀ D, with D in m²/s": {"100 °C": {"r²SCAN": -46.6, "r²SCAN+rVV10": -49.3, "PBEsol": -48.7, "RPBE": -41.0}, "400 °C": {"r²SCAN": -28.4, "r²SCAN+rVV10": -29.9, "PBEsol": -29.6, "RPBE": -25.3}, "800 °C": {"r²SCAN": -20.0, "r²SCAN+rVV10": -20.9, "PBEsol": -20.7, "RPBE": -18.1}}, "activation energy at 400 °C, eV": {"r²SCAN": 3.02, "r²SCAN+rVV10": 3.22, "PBEsol": 3.17, "RPBE": 2.61}, "log₁₀ D₀ at 400 °C, with D₀ in m²/s": {"r²SCAN": -5.8, "r²SCAN+rVV10": -5.8, "PBEsol": -5.8, "RPBE": -5.8}}, "diffusivity in the slowest direction": {"direction, in r²SCAN at 400 °C": "within the (0 0 1) plane", "log₁₀ D, with D in m²/s": {"100 °C": {"r²SCAN": -70.0, "r²SCAN+rVV10": -73.0, "PBEsol": -75.4, "RPBE": -63.8}, "400 °C": {"r²SCAN": -41.2, "r²SCAN+rVV10": -42.9, "PBEsol": -44.3, "RPBE": -37.9}, "800 °C": {"r²SCAN": -27.9, "r²SCAN+rVV10": -29.0, "PBEsol": -29.8, "RPBE": -25.8}}, "activation energy at 400 °C, eV": {"r²SCAN": 4.77, "r²SCAN+rVV10": 4.99, "PBEsol": 5.17, "RPBE": 4.32}, "log₁₀ D₀ at 400 °C, with D₀ in m²/s": {"r²SCAN": -5.5, "r²SCAN+rVV10": -5.5, "PBEsol": -5.5, "RPBE": -5.5}}, "log₁₀ of the permeability in the fastest direction, in atoms m⁻¹ s⁻¹": {"under Br₂": {"100 °C": {"r²SCAN": -111.6, "r²SCAN+rVV10": -110.2, "PBEsol": -111.0, "RPBE": -112.4}, "400 °C": {"r²SCAN": -54.2, "r²SCAN+rVV10": -53.4, "PBEsol": -53.8, "RPBE": -54.6}, "800 °C": {"r²SCAN": -27.5, "r²SCAN+rVV10": -27.0, "PBEsol": -27.3, "RPBE": -27.8}}, "under HBr and H₂": {"100 °C": {"r²SCAN": -119.2, "r²SCAN+rVV10": -117.8, "PBEsol": -118.5, "RPBE": -119.2}, "400 °C": {"r²SCAN": -58.6, "r²SCAN+rVV10": -57.8, "PBEsol": -58.2, "RPBE": -58.6}, "800 °C": {"r²SCAN": -30.4, "r²SCAN+rVV10": -29.9, "PBEsol": -30.2, "RPBE": -30.4}}}}, "the lowest form, in r²SCAN": {"form": "The guest lies 1.48 Å from the nearest site, which is one of N. Site with no atom of its own within 0.7 Å: N (1.5 Å from the guest). An atom of N (2.4 Å from the guest) lies off the sites, or shares one.", "guest's nearest atoms' distances, Å": {"N": [2.44, 2.49, 2.49, 2.49, 2.49, 2.83], "Ta": [2.55, 2.55, 2.55, 2.55]}, "guest's Bader charge, e": -0.38, "guest's Bader volume, Å³": 15.3, "quanta of the guest's vibrations, meV": [31, 31, 37], "relaxation volume, Å³": 12.6, "strain energy of the fixed cell, eV": 0.11, "atoms around the guest (x y z from it, Å)": "N 0.00 0.00 -2.44; N -2.28 0.70 0.69; N -0.70 -2.28 0.69; N 0.70 2.28 0.69; N 2.28 -0.70 0.69; Ta -0.71 -1.87 -1.58; Ta -1.87 0.71 -1.58; Ta 1.87 -0.71 -1.58; Ta 0.71 1.87 -1.58; N 0.00 0.00 2.83; Ta -2.81 -1.55 0.69; Ta -1.55 2.81 0.69; Ta 1.55 -2.81 0.69; Ta 2.81 1.55 0.69; N -2.79 -1.27 -1.45; N 1.27 -2.79 -1.45; N -1.27 2.79 -1.45; N 2.79 1.27 -1.45"}, "the highest saddle for travel along [0 0 1], in r²SCAN": {"on a hop in which": "an atom of N moves 1.96 Å", "form": "The guest lies 0.86 Å from the nearest site, which is one of N. Site with no atom of its own within 0.7 Å: N (0.9 Å from the guest). An atom of N (2.5 Å from the guest) lies off the sites, or shares one.", "guest's nearest atoms' distances, Å": {"N": [2.48, 2.62, 2.62, 2.72, 2.76, 3.05, 3.18, 3.2], "Ta": [2.55, 2.55, 2.66, 2.76]}, "guest's Bader charge, e": -0.54, "guest's Bader volume, Å³": 18.8, "quanta of the guest's vibrations, meV": [21, 31, 33], "relaxation volume, Å³": 25.1, "strain energy of the fixed cell, eV": 0.44, "atoms around the guest (x y z from it, Å)": "N 1.86 0.72 -1.47; Ta -2.18 0.98 -0.90; Ta -0.82 -2.24 -0.90; N -2.15 0.74 1.30; N -0.54 -2.21 1.30; Ta 0.98 2.33 -0.82; N 2.36 -0.58 1.22; N 0.82 2.28 1.31; Ta 2.38 -1.05 -0.91; N -2.67 -1.20 -0.84; N -1.15 2.84 -0.83; N 1.32 -2.79 -0.85; Ta -2.65 -1.48 1.33; N 0.13 0.07 3.35; Ta 1.63 -2.71 1.34; Ta -1.42 2.84 1.33"}, "the highest saddle for travel in all three dimensions, in r²SCAN": {"on a hop in which": "an atom of Ta moves 2.55 Å and an atom of N moves 1.36 Å", "form": "The guest lies 1.41 Å from the nearest site, which is one of N. Sites with no atom of their own within 0.7 Å: N (1.4 Å from the guest), Ta (2.6 Å from the guest). An atom of N (2.4 Å from the guest) lies off the sites, or shares one. An atom of Ta (3.3 Å from the guest) lies off the sites, or shares one.", "guest's nearest atoms' distances, Å": {"N": [2.4, 2.53, 2.55, 2.56, 2.61, 3.06], "Ta": [2.56, 2.57, 2.64, 3.04]}, "guest's Bader charge, e": -0.51, "guest's Bader volume, Å³": 17.1, "quanta of the guest's vibrations, meV": [27, 31, 33], "relaxation volume, Å³": 27.4, "strain energy of the fixed cell, eV": 0.52, "atoms around the guest (x y z from it, Å)": "N -1.54 -1.75 0.59; N 0.19 0.93 -2.34; N -1.98 1.61 0.11; N 2.55 0.15 0.10; Ta -0.57 -1.08 2.25; Ta -0.45 -1.03 -2.31; N 0.16 0.87 2.46; Ta 1.83 -1.90 0.15; Ta 2.15 0.08 -2.15; N 0.83 2.95 0.10; Ta 2.12 0.09 2.31; N 1.48 -1.99 -2.00; Ta -1.84 1.61 -2.08; Ta -1.84 1.53 2.24; Ta -2.74 -1.67 -0.78; N 1.50 -2.01 2.19; N -2.59 -0.34 -2.26"}, "path": {"about": "These hops can be repeated without end, with any steps between forms that differ by under 0.35 Å, which are taken to have no barrier and aren't listed. Energies here are r²SCAN's with the quicker settings, which can be 0.1 eV or more off, over form A, which is the lowest. A form with no energy wasn't fully relaxed in DFT, and its shape may be a learned potential's.", "forms": {"A": {"energy, eV": 0.0, "form": "The guest lies 1.48 Å from the nearest site, which is one of N. Site with no atom of its own within 0.7 Å: N (1.5 Å from the guest). An atom of N (2.4 Å from the guest) lies off the sites, or shares one.", "guest's nearest atoms' distances, Å": {"N": [2.44, 2.49, 2.49, 2.49, 2.49, 2.83], "Ta": [2.55, 2.55, 2.55, 2.55]}}, "B": {"energy, eV": null, "form": "The guest lies 1.21 Å from the nearest site, which is one of N. Site with no atom of its own within 0.7 Å: N (1.2 Å from the guest). An atom of N (2.5 Å from the guest) lies off the sites, or shares one.", "guest's nearest atoms' distances, Å": {"N": [2.5, 2.52, 2.54, 2.63, 2.64, 3.06, 3.17], "Ta": [2.56, 2.56, 2.63, 2.63, 3.22]}}, "C": {"energy, eV": null, "form": "The guest is on a site of N, 0.41 Å from its centre. Site with no atom of its own within 0.7 Å: N (3.2 Å from the guest). An atom of N (2.5 Å from the guest) lies off the sites, or shares one. An atom of N (3.8 Å from the guest) lies off the sites, or shares one.", "guest's nearest atoms' distances, Å": {"N": [2.52, 2.83, 2.84, 2.9, 2.91, 3.04, 3.09, 3.11], "Ta": [2.52, 2.54, 2.62, 2.63]}}, "D": {"energy, eV": null, "form": "The guest is on a site of N, 0.69 Å from its centre. Site with no atom of its own within 0.7 Å: N (3.2 Å from the guest). An atom of N (2.5 Å from the guest) lies off the sites, or shares one. An atom of N (3.9 Å from the guest) lies off the sites, or shares one.", "guest's nearest atoms' distances, Å": {"Ta": [2.53, 2.54, 2.65, 2.67], "N": [2.54, 2.69, 2.7, 2.76, 2.77, 3.11, 3.17, 3.21]}}}, "hops": [{"from": "A", "to": "B", "top, eV": null, "note": "No saddle was shown to join these forms. The path is a learned potential's or a straight one, which DFT checked only by single points."}, {"from": "B", "to": "C", "in which": "an atom of N moves 1.96 Å", "top, eV": 2.78}, {"from": "D", "to": "D", "top, eV": null, "note": "No saddle was shown to join these forms. The path is a learned potential's or a straight one, which DFT checked only by single points."}, {"from": "C", "to": "B", "in which": "an atom of N moves 1.96 Å", "top, eV": 2.78}, {"from": "B", "to": "A", "top, eV": null, "note": "No saddle was shown to join these forms. The path is a learned potential's or a straight one, which DFT checked only by single points."}, {"from": "A", "to": "A", "top, eV": null, "note": "No saddle was shown to join these forms. The path is a learned potential's or a straight one, which DFT checked only by single points."}]}, "notes_on_the_results": {"doubts": ["This crystal has empty places, and in the lowest interstitial at least one of its atoms has left its own site, which may take a high barrier. By the quicker settings, the guest in the undisturbed crystal lies about 1.3 eV higher, and would have a higher solution energy, a stronger binding to vacancies and perhaps a lower barrier, by up to that much.", "The fixed cell holds 0.44 eV of strain with the highest saddle, and in a larger one its energy would probably be lower by half of that or more.", "The fixed cell holds 0.52 eV of strain with the highest saddle of a further direction, and in a larger one its energy would probably be lower by half of that or more.", "At a limiting saddle it's mostly the host's atoms that move, so its prefactor assumes a quantum of 20 meV for them."]}, "run_times": ["a perfect crystal, relaxed in r²SCAN in VASP, 3 runs (1 to 9 atoms): 60 to 4,619 s each on 32 vCPUs (AMD EPYC).", "a perfect crystal, relaxed in PBEsol in VASP, 2 runs (1 to 9 atoms): 65 to 3,890 s each on 32 vCPUs (AMD EPYC, Intel Xeon).", "a perfect crystal, relaxed in RPBE in VASP, 2 runs (1 to 9 atoms): 53 to 4,510 s each on 32 vCPUs (AMD EPYC).", "a perfect crystal, relaxed in r²SCAN+rVV10 in VASP, 2 runs (1 to 9 atoms): 73 to 2,811 s each on 32 vCPUs (AMD EPYC).", "a reference gas, relaxed in r²SCAN in VASP, with its vibrations, 4 runs (2 atoms): 171 to 351 s each on 16 vCPUs (AMD EPYC).", "a reference gas, relaxed in PBEsol in VASP, with its vibrations, 4 runs (2 atoms): 78 to 195 s each on 16 vCPUs (AMD EPYC).", "a reference gas, relaxed in RPBE in VASP, with its vibrations, 4 runs (2 atoms): 80 to 185 s each on 16 vCPUs (AMD EPYC).", "a reference gas, relaxed in r²SCAN+rVV10 in VASP, with its vibrations, 4 runs (2 atoms): 389 to 1,448 s each on 16 vCPUs (AMD EPYC).", "single points in r²SCAN and r²SCAN+rVV10 in VASP, with Bader charges by critic2, and r²SCAN's levels on the fine mesh, 4 runs (135 to 136 atoms): 3,514 to 11,169 s each on 32 vCPUs (AMD EPYC, Intel Xeon).", "a PBEsol single point in VASP, on the coarse mesh, 4 runs (135 to 136 atoms): 904 to 1,352 s each on 16 vCPUs (AMD EPYC, Intel Xeon).", "a RPBE single point in VASP, on the coarse mesh, 4 runs (135 to 136 atoms): 1,281 to 1,352 s each on 16 vCPUs (AMD EPYC, Intel Xeon).", "a search for forms and paths with the learned potential PET-MAD-S 1.6, which only proposes structures (136 atoms): 9,346 s on 8 vCPUs (Intel Xeon).", "a search for forms and paths with the learned potential PET-OMat-S 1.0, which only proposes structures (136 atoms): 3,652 s on 8 vCPUs (Intel Xeon).", "the choice of the next runs, with any further paths from the learned potential PET-MAD-S 1.6, 11 runs: 3 to 51 s each on 4 vCPUs (AMD EPYC).", "a r²SCAN single point in VASP, to screen a proposed structure, 84 runs (136 atoms): 615 to 2,098 s each on 16 vCPUs (AMD EPYC, Intel Xeon).", "a r²SCAN relaxation in VASP, with the guest's force constants, 2 runs (136 atoms): 4,685 to 5,834 s each on 32 vCPUs (AMD EPYC).", "a r²SCAN search for a saddle in VASP, with the guest's force constants and a descent to its ends, 4 runs (136 atoms): 5,447 to 19,956 s each on 32 vCPUs (AMD EPYC, Intel Xeon).", "PBEsol single points in VASP, with and without spin, 2 runs (136 atoms): 2,169 to 2,310 s each on 16 vCPUs (Intel Xeon)."]}